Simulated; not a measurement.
{"material": "R3m MoS₂(0001) on P6₃/mmc MoTe₂(0001)", "family": "junctions of semiconductors and insulators", "design": {"substrate": "MoTe2", "film": "MoS2 R3m", "fit": 1}, "method": "One abrupt interface between two stoichiometric slabs in vacuum, at 0 K, with the film strained to the substrate. Indices are on the axes of each space group's standard setting. Each crystal was relaxed beforehand in r²SCAN+rVV10 in VASP. The learned potential PET-MAD ranked its faces and endings, and with D3 chose the arrangement, and but for magnetic metals and some other magnets set the film's thinning and inner displacements and each slab's far face, which DFT holds as they are. r²SCAN+rVV10 in our DFT code (PAW, 480 eV, dipole correction) relaxed up to 6 Å on each side of the interface, and the same atoms of each slab alone, for up to three pairs of endings. The values are those of the pair with the highest work of separation less the cost of its two cuts, which is the potential's less what the bare slabs gain in DFT. Band edges are those of the unstrained bulk crystals in HSE06, plus any spin–orbit shift from r²SCAN in VASP, lined up by the atoms' potentials in each slab's middle, and followed to the interface along any field there.", "check_against_measurements": {"summary": "The valence offsets were compared with published measurements on 103 pairs, whatever face was measured, and the conduction offsets on 40, many of them derived from measured gaps. They were 0.91 and 0.93 eV off (root mean square). Half of the valence offsets were within 0.38 eV, but 19 missed by over 1 eV, and the worst by 3.9 eV. Sorted afterwards, those with a face that is said to be made neutral by a partly filled plane, or with a warning of a field, did no better than predicting no change, and those with a gap of over 6 eV were about 1.2 eV off. The work and the dipole are unchecked. About a fifth of the library was added after this comparison: most of its magnets, ordered alloys and semimetals, every crystal of over 24 atoms, and those with Pr, Nd or a noble gas.", "properties": {"valence offset": {"bar": "missed, with a mean error in a change of 0.92 eV, against a bar of 0.35 and 1.76 for predicting no change", "least_change_taken_as_resolved": "0.95 eV"}, "conduction offset": {"bar": "missed, with a mean error in a change of 0.70 eV, against a bar of 0.35 and 1.42 for predicting no change", "least_change_taken_as_resolved": "0.95 eV"}}}, "known_limit": "Our DFT code often warns that a k-mesh, which is shifted off Γ, lacks the crystal's symmetry. For 107 bulk crystals with that warning, the HSE06 gaps were within 0.1 eV of VASP's. Its effect on the slabs is untested.", "warnings": ["Nothing tests how far the two crystals would react in time, or whether this interface could be grown. Other faces, endings or oxygen contents can give very different values."], "substrate": {"formula": "MoTe2", "space_group": "P6_3/mmc", "lattice_lengths_A": [3.546, 3.546, 14.239], "face": "(0001)", "cells_in_the_ending": 1, "outer_planes_before_relaxing": "Te, Mo at 1.8 Å", "on_the_relaxed_bare_face": "each element's outermost atom lies at a depth of 0.0 Å for Te and 1.8 Å for Mo", "hse06_gap_eV": 1.21, "r2scan_rvv10_gap_without_spin_orbit_coupling_eV": 0.9, "spin_orbit_coupling_included": true, "bare_ionisation_energy_eV": 5.14, "bare_electron_affinity_eV": 3.93}, "film": {"formula": "MoS2", "space_group": "R3m", "lattice_lengths_A": [3.178, 3.178, 18.608], "face": "(0001)", "cells_in_the_ending": 1, "outer_planes_before_relaxing": "S, Mo at 1.6 Å", "on_the_relaxed_bare_face": "each element's outermost atom lies at a depth of 0.0 Å for S and 1.6 Å for Mo", "note": "The lattice lengths are the unstrained crystal's, and the bare levels the strained film's.", "hse06_gap_eV": 1.41, "r2scan_rvv10_gap_without_spin_orbit_coupling_eV": 1.02, "spin_orbit_coupling_included": true, "bare_ionisation_energy_eV": 5.57, "bare_electron_affinity_eV": 4.15}, "fit": "4 cells of MoS₂(0001) on 3 of MoTe₂(0001), with [11-20] along [1-100], in 32.7 Å² and 84 atoms; the film is strained by −3.4% and −3.4% in the plane and +2.1% along its normal", "values": {"valence_offset_eV": -0.31, "conduction_offset_eV": -0.11, "work_of_separation_J_per_m2": 0.33, "shortest_distance_across_A": 3.67, "interface_dipole_eV": 0.11, "alignment": "between types I and II, as the two conduction edges are nearly level"}, "standard_errors": {}, "definitions": {"valence_offset_eV": "The film's valence edge less the substrate's.", "conduction_offset_eV": "The film's conduction edge less the substrate's.", "work_of_separation_J_per_m2": "The energy to part the interface into two relaxed slabs, with the film still strained.", "shortest_distance_across_A": "The shortest distance between an atom of the substrate and one of the film.", "interface_dipole_eV": "How far joining raises the film's levels against the substrate's, from where a common vacuum level puts them."}, "search": ["the learned potential PET-MAD, with D3's dispersion, relaxed 32 placings, and has a work of separation of 0.41 J/m² for this one", "MoTe₂ ends, before relaxing and in one cell of its face, in Te, Mo at 1.8 Å", "MoS₂ ends, before relaxing and in one cell of its face, in S, Mo at 1.6 Å"], "other_endings": [], "bonding": "shortest distance across 3.67 Å (S–Te, the film's atom first); contacts within 1.17 times their covalent radii and 0.7 Å of both atoms' shortest: none", "structure": {"cell_A": [[0.0, 6.142, 0.0], [-5.319, -3.071, 0.0], [0.0, 0.0, 64.0]], "symbols": "Te Mo Te Te Mo Te Te Mo Te Te Mo Te Te Mo Te Te Mo Te Te Mo Te Te Mo Te Te Mo Te Te Mo Te Te Mo Te Te Mo Te S Mo S S Mo S S Mo S S Mo S S Mo S S Mo S S Mo S S Mo S S Mo S S Mo S S Mo S S Mo S S Mo S S Mo S S Mo S S Mo S", "substrate_atoms": 36, "positions_from_the_learned_potential_A": [[-1.78, 1.02, 6.9], [-3.55, 2.05, 8.68], [-1.78, 1.02, 10.48], [-3.55, 2.05, 13.96], [-1.77, 1.02, 15.75], [-3.55, 2.05, 17.55], [-1.77, 1.02, 21.08], [-3.55, 2.05, 22.87], [-1.77, 1.02, 24.67], [-3.54, 2.02, 28.14], [-1.77, 1.0, 29.94], [-3.54, 2.01, 31.73], [-3.55, -2.05, 6.9], [-0.01, 2.05, 8.68], [-3.55, -2.05, 10.48], [0.0, 2.05, 13.96], [-3.55, -2.05, 15.75], [0.0, 2.05, 17.55], [-3.55, -2.05, 21.08], [0.0, 2.05, 22.87], [-3.55, -2.05, 24.67], [-5.31, -1.05, 28.14], [-3.54, 4.07, 29.94], [-5.31, -1.05, 31.73], [-0.0, 4.09, 6.9], [-1.78, -1.02, 8.68], [-0.01, 4.09, 10.48], [-1.77, 5.12, 13.96], [0.0, 4.09, 15.75], [-1.77, 5.12, 17.55], [0.0, 4.09, 21.08], [-1.77, 5.12, 22.87], [0.0, 4.09, 24.67], [-1.77, 5.09, 28.14], [-5.31, 1.0, 29.94], [-1.77, 5.09, 31.73], [-0.88, 4.47, 57.1], [-5.31, 2.93, 55.52], [-0.88, 4.46, 53.93], [-2.65, 4.46, 50.89], [-1.76, -0.15, 49.31], [-2.65, 4.46, 47.72], [-1.76, -0.15, 44.56], [-0.88, 4.46, 42.98], [-1.76, -0.15, 41.39], [-0.87, 4.47, 38.36], [-5.31, 2.93, 36.77], [-0.87, 4.47, 35.18], [-0.88, 1.39, 57.1], [-5.31, -0.14, 55.52], [-0.88, 1.39, 53.93], [-2.65, 1.39, 50.89], [-1.76, 2.92, 49.31], [-2.65, 1.39, 47.72], [-1.76, 2.93, 44.56], [-0.88, 1.39, 42.98], [-1.76, 2.92, 41.39], [-0.88, 1.4, 38.36], [-5.31, -0.14, 36.77], [-0.88, 1.39, 35.18], [-3.54, 2.93, 57.1], [-2.65, 4.46, 55.52], [-3.54, 2.93, 53.93], [-5.31, 2.93, 50.89], [-4.42, -1.68, 49.31], [-5.31, 2.92, 47.72], [-4.42, -1.68, 44.56], [-3.54, 2.92, 42.98], [-4.42, -1.68, 41.39], [-3.54, 2.94, 38.36], [-2.65, 4.47, 36.77], [-3.54, 2.95, 35.19], [-3.54, -0.14, 57.1], [-2.65, 1.39, 55.52], [-3.54, -0.14, 53.93], [-5.31, -0.15, 50.89], [-4.42, 1.39, 49.31], [-5.31, -0.15, 47.72], [-4.42, 1.39, 44.56], [-3.54, -0.15, 42.98], [-4.42, 1.39, 41.39], [-3.54, -0.14, 38.36], [-2.65, 1.4, 36.77], [-3.53, -0.14, 35.18]], "relaxed_positions_A": [[-1.78, 1.02, 6.9], [-3.55, 2.05, 8.68], [-1.78, 1.02, 10.48], [-3.55, 2.05, 13.96], [-1.77, 1.02, 15.75], [-3.55, 2.05, 17.55], [-1.77, 1.02, 21.08], [-3.55, 2.05, 22.87], [-1.77, 1.02, 24.67], [-3.54, 2.03, 28.11], [-1.77, 1.01, 29.9], [-3.54, 2.02, 31.69], [-3.55, -2.05, 6.9], [-0.01, 2.05, 8.68], [-3.55, -2.05, 10.48], [0.0, 2.05, 13.96], [-3.55, -2.05, 15.75], [0.0, 2.05, 17.55], [-3.55, -2.05, 21.08], [0.0, 2.05, 22.87], [-3.55, -2.05, 24.67], [-5.32, -1.04, 28.11], [-3.54, 4.08, 29.9], [-5.31, -1.04, 31.69], [-0.0, 4.09, 6.9], [-1.78, -1.02, 8.68], [-0.01, 4.09, 10.48], [-1.77, 5.12, 13.96], [0.0, 4.09, 15.75], [-1.77, 5.12, 17.55], [0.0, 4.09, 21.08], [-1.77, 5.12, 22.87], [0.0, 4.09, 24.67], [-1.77, 5.1, 28.11], [-5.32, 1.01, 29.9], [-1.77, 5.11, 31.69], [-0.88, 4.47, 57.26], [-5.31, 2.94, 55.68], [-0.88, 4.47, 54.09], [-2.65, 4.47, 51.05], [-1.76, -0.14, 49.47], [-2.65, 4.47, 47.88], [-1.76, -0.14, 44.72], [-0.88, 4.47, 43.14], [-1.76, -0.14, 41.55], [-0.87, 4.47, 38.41], [-5.31, 2.93, 36.82], [-0.87, 4.46, 35.23], [-0.88, 1.4, 57.26], [-5.31, -0.13, 55.68], [-0.88, 1.4, 54.09], [-2.65, 1.4, 51.05], [-1.76, 2.93, 49.47], [-2.65, 1.4, 47.88], [-1.76, 2.93, 44.72], [-0.88, 1.4, 43.14], [-1.76, 2.93, 41.55], [-0.88, 1.4, 38.41], [-5.31, -0.14, 36.82], [-0.89, 1.39, 35.23], [-3.54, 2.94, 57.26], [-2.65, 4.47, 55.68], [-3.54, 2.94, 54.09], [-5.31, 2.93, 51.05], [-4.42, -1.67, 49.47], [-5.31, 2.93, 47.88], [-4.42, -1.67, 44.72], [-3.54, 2.93, 43.14], [-4.42, -1.67, 41.55], [-3.54, 2.94, 38.41], [-2.65, 4.47, 36.82], [-3.54, 2.94, 35.24], [-3.54, -0.13, 57.26], [-2.65, 1.4, 55.68], [-3.54, -0.13, 54.09], [-5.31, -0.14, 51.05], [-4.42, 1.4, 49.47], [-5.31, -0.14, 47.88], [-4.42, 1.4, 44.72], [-3.54, -0.14, 43.14], [-4.42, 1.4, 41.55], [-3.54, -0.14, 38.41], [-2.65, 1.4, 36.82], [-3.54, -0.14, 35.23]], "largest_force_eV_per_A": 0.013}, "run_times": ["structure search with the learned potential PET-MAD and D3 (84 atoms): 106 s on 16 vCPUs (AMD EPYC).", "r²SCAN+rVV10 potentials and edges of a bulk crystal in our DFT code, 2 runs (3 to 6 atoms): 4 to 9 s each on 16 vCPUs (AMD EPYC).", "HSE06 band edges of a bulk crystal in our DFT code, 2 runs (3 to 6 atoms): 17 to 31 s each on 16 vCPUs (AMD EPYC, Intel Xeon).", "r²SCAN+rVV10 relaxation of a slab in our DFT code, 3 runs (36 to 84 atoms): 33 to 260 s each on 16 vCPUs (AMD EPYC, Intel Xeon).", "r²SCAN+rVV10 single point of a slab in our DFT code, 3 runs (36 to 84 atoms): 17 to 69 s each on 16 vCPUs (AMD EPYC, Intel Xeon)."]}